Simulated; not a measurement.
{"material": "Ibam Ba₂ZnAs₂(010) on I-42m Zr₃GeO₈(101)", "family": "junctions of semiconductors and insulators", "design": {"substrate": "Zr3GeO8", "film": "Ba2ZnAs2", "fit": 1}, "method": "One abrupt interface between two stoichiometric slabs in vacuum, at 0 K, with the film strained to the substrate. Indices are on the axes of each space group's standard setting. Each crystal was relaxed beforehand in r²SCAN+rVV10 in VASP. The learned potential PET-MAD ranked its faces and endings, and with D3 chose the arrangement, and but for magnetic metals and some other magnets set the film's thinning and inner displacements and each slab's far face, which DFT holds as they are. r²SCAN+rVV10 in our DFT code (PAW, 480 eV, dipole correction) relaxed up to 6 Å on each side of the interface, and the same atoms of each slab alone, for up to three pairs of endings. The values are those of the pair with the highest work of separation less the cost of its two cuts, which is the potential's less what the bare slabs gain in DFT. Band edges are those of the unstrained bulk crystals in HSE06, plus any spin–orbit shift from r²SCAN in VASP, lined up by the atoms' potentials in each slab's middle, and followed to the interface along any field there.", "check_against_measurements": {"summary": "The valence offsets were compared with published measurements on 103 pairs, whatever face was measured, and the conduction offsets on 40, many of them derived from measured gaps. They were 0.91 and 0.93 eV off (root mean square). Half of the valence offsets were within 0.38 eV, but 19 missed by over 1 eV, and the worst by 3.9 eV. Sorted afterwards, those with a face that is said to be made neutral by a partly filled plane, or with a warning of a field, did no better than predicting no change, and those with a gap of over 6 eV were about 1.2 eV off. The work and the dipole are unchecked. About a fifth of the library was added after this comparison: most of its magnets, ordered alloys and semimetals, every crystal of over 24 atoms, and those with Pr, Nd or a noble gas.", "properties": {"valence offset": {"bar": "missed, with a mean error in a change of 0.92 eV, against a bar of 0.35 and 1.76 for predicting no change", "least_change_taken_as_resolved": "0.95 eV"}, "conduction offset": {"bar": "missed, with a mean error in a change of 0.70 eV, against a bar of 0.35 and 1.42 for predicting no change", "least_change_taken_as_resolved": "0.95 eV"}}}, "known_limit": "Our DFT code often warns that a k-mesh, which is shifted off Γ, lacks the crystal's symmetry. For 107 bulk crystals with that warning, the HSE06 gaps were within 0.1 eV of VASP's. Its effect on the slabs is untested.", "warnings": ["Nothing tests how far the two crystals would react in time, or whether this interface could be grown. Other faces, endings or oxygen contents can give very different values."], "substrate": {"formula": "Zr3GeO8", "space_group": "I-42m", "lattice_lengths_A": [5.009, 5.009, 10.454], "face": "(101)", "cells_in_the_ending": 1, "outer_planes_before_relaxing": "ZrO, O₂ at 0.8 Å, Ge at 1.4 Å, O₂ at 2.0 Å", "on_the_relaxed_bare_face": "each element's outermost atom lies at a depth of 0.0 Å for O, 0.6 Å for Zr and 1.2 Å for Ge", "hse06_gap_eV": 5.72, "r2scan_rvv10_gap_without_spin_orbit_coupling_eV": 4.58, "spin_orbit_coupling_included": true, "bare_ionisation_energy_eV": 7.28, "bare_electron_affinity_eV": 1.57}, "film": {"formula": "Ba2ZnAs2", "space_group": "Ibam", "lattice_lengths_A": [6.881, 13.437, 6.543], "face": "(010)", "cells_in_the_ending": 1, "outer_planes_before_relaxing": "Ba₂, As₂ at 0.4 Å, Zn₂ at 1.9 Å", "on_the_relaxed_bare_face": "each element's outermost atom lies at a depth of 0.0 Å for Ba, 0.5 Å for As and 1.9 Å for Zn", "note": "The lattice lengths are the unstrained crystal's, and the bare levels the strained film's.", "hse06_gap_eV": 1.12, "r2scan_rvv10_gap_without_spin_orbit_coupling_eV": 0.87, "spin_orbit_coupling_included": true, "bare_ionisation_energy_eV": 2.81, "bare_electron_affinity_eV": 1.7}, "fit": "2 cells of Ba₂ZnAs₂(010) on 3 of Zr₃GeO₈(101), with [001] along [11-1], in 87.1 Å² and 224 atoms; the film is strained by +0.7% and −3.9% in the plane and +0.9% along its normal", "values": {"valence_offset_eV": 3.64, "conduction_offset_eV": -0.96, "work_of_separation_J_per_m2": 1.39, "shortest_distance_across_A": 2.47, "interface_dipole_eV": -0.83, "alignment": "straddling (type I), with the lower conduction edge in Ba₂ZnAs₂ and the higher valence edge in Ba₂ZnAs₂"}, "standard_errors": {}, "definitions": {"valence_offset_eV": "The film's valence edge less the substrate's.", "conduction_offset_eV": "The film's conduction edge less the substrate's.", "work_of_separation_J_per_m2": "The energy to part the interface into two relaxed slabs, with the film still strained.", "shortest_distance_across_A": "The shortest distance between an atom of the substrate and one of the film.", "interface_dipole_eV": "How far joining raises the film's levels against the substrate's, from where a common vacuum level puts them."}, "search": ["the learned potential PET-MAD, with D3's dispersion, relaxed 30 placings of 3 pairs of endings, and has a work of separation of 1.50 J/m² for this one", "Zr₃GeO₈ ends, before relaxing and in one cell of its face, in ZrO, O₂ at 0.8 Å, Ge at 1.4 Å, O₂ at 2.0 Å", "Ba₂ZnAs₂ ends, before relaxing and in one cell of its face, in Ba₂, As₂ at 0.4 Å, Zn₂ at 1.9 Å"], "other_endings": ["in the same DFT with Zr₃GeO₈ ending in ZrO, O at 0.3 Å, ZrO at 1.2 Å, O₂ at 1.8 Å, which ranks 0.37 J/m² behind: valence offset +3.53 eV, conduction offset −1.06 eV, dipole −1.10 eV and work of separation 1.03 J/m², with a bare ionisation energy of 7.44 eV for Zr₃GeO₈ and Ba–O nearest across (its joined cell's furthest atom, of O, moved 0.94 Å)", "in the same DFT with Zr₃GeO₈ ending in O, ZrO at 0.6 Å, ZrO at 1.5 Å, O at 1.8 Å (the cut goes through a plane of O₂, and leaves it partly filled, with O), which ranks 0.48 J/m² behind: valence offset +3.57 eV, conduction offset −1.03 eV, dipole −1.02 eV and work of separation 1.08 J/m², with a bare ionisation energy of 7.40 eV for Zr₃GeO₈ and Ba–O nearest across (its joined cell's furthest atom, of O, moved 1.66 Å; less sure, for a rearranged joined cell)"], "bonding": "shortest distance across 2.47 Å (Ba–O, the film's atom first); contacts within 1.17 times their covalent radii and 0.7 Å of both atoms' shortest: Ba–O 9.2 per nm² at 2.47–3.08 Å, As–Zr 3.4 per nm² at 2.80–2.95 Å", "structure": {"cell_A": [[-2.504, 5.796, 0.0], [-12.522, -5.796, 0.0], [0.0, 0.0, 57.6]], "symbols": "O Zr O O Zr O O Ge O O Zr O O Zr O O Zr O O Ge O O Zr O O Zr O O Zr O O Ge O O Zr O O Zr O O Zr O O Ge O O Zr O O Zr O O Zr O O Ge O O Zr O O Zr O O Zr O O Ge O O Zr O O Zr O O Zr O O Ge O O Zr O O Zr O O Zr O O Ge O O Zr O O Zr O O Zr O O Ge O O Zr O O Zr O O Zr O O Ge O O Zr O O Zr O O Zr O O Ge O O Zr O O Zr O O Zr O O Ge O O Zr O Ba Ba As As Zn Zn As As Ba Ba Ba Ba As As Zn Zn As As Ba Ba Ba Ba As As Zn Zn As As Ba Ba Ba Ba As As Zn Zn As As Ba Ba Ba Ba As As Zn Zn As As Ba Ba Ba Ba As As Zn Zn As As Ba Ba Ba Ba As As Zn Zn As As Ba Ba Ba Ba As As Zn Zn As As Ba Ba", "substrate_atoms": 144, "positions_from_the_learned_potential_A": [[-8.55, 1.52, 6.91], [-4.72, 3.01, 7.58], [-4.06, 4.84, 7.24], [-3.82, -1.39, 8.25], [-7.56, 0.46, 8.28], [-5.94, 1.76, 8.74], [-8.58, 2.84, 9.2], [-4.91, -1.66, 9.6], [-1.03, -0.43, 10.16], [-8.49, 0.38, 10.17], [-5.02, 1.65, 10.68], [-6.4, 3.61, 10.93], [-4.05, 3.16, 11.71], [-2.49, -0.69, 11.84], [-6.53, 1.23, 11.99], [-8.95, 0.77, 12.71], [-7.51, 2.74, 12.95], [-5.99, 4.03, 13.43], [-3.57, 4.87, 13.52], [-5.01, 0.39, 14.08], [-6.08, 1.69, 14.64], [-8.5, 2.54, 14.73], [-5.01, 3.82, 15.21], [-8.95, 0.0, 15.45], [-1.52, -0.46, 16.17], [-7.51, 1.47, 16.34], [-6.53, 3.39, 16.51], [-3.94, 2.93, 17.23], [-5.01, -0.89, 17.47], [-8.5, 0.39, 17.95], [-6.08, 1.24, 18.04], [-5.01, 2.55, 18.6], [-6.05, 3.89, 19.16], [-3.44, 4.72, 19.33], [-7.59, 0.28, 19.76], [-8.8, 2.2, 19.83], [-6.48, 1.79, 20.73], [-5.04, -2.12, 20.81], [-3.89, -0.28, 21.1], [-3.74, 5.04, 21.94], [-4.98, 1.21, 21.9], [-8.48, 2.5, 22.34], [-6.13, 3.61, 22.82], [-4.73, 4.58, 23.33], [-8.31, 0.41, 23.79], [-5.73, 1.24, 23.8], [-7.38, 2.39, 24.0], [-3.7, 3.72, 24.48], [-3.54, 1.52, 6.91], [-12.23, -2.79, 7.58], [-11.57, -0.95, 7.24], [-13.84, -1.39, 8.25], [-2.55, 0.46, 8.28], [-0.93, 1.76, 8.74], [-3.57, 2.84, 9.2], [-2.4, 4.14, 9.6], [-11.04, -0.43, 10.16], [-3.48, 0.38, 10.17], [-12.53, -4.15, 10.68], [-13.91, -2.19, 10.93], [-11.56, -2.63, 11.71], [-12.51, -0.69, 11.84], [-1.52, 1.23, 11.99], [-3.94, 0.77, 12.71], [-2.5, 2.74, 12.95], [-13.51, -1.77, 13.43], [-11.09, -0.92, 13.52], [-12.52, -5.41, 14.08], [-1.07, 1.69, 14.64], [-3.49, 2.54, 14.73], [-12.52, -1.97, 15.21], [-3.94, 0.0, 15.45], [-11.54, -0.46, 16.17], [-2.5, 1.47, 16.34], [-1.52, 3.39, 16.51], [-11.45, -2.86, 17.23], [-2.5, 4.91, 17.47], [-3.49, 0.39, 17.95], [-1.07, 1.24, 18.04], [-12.52, -3.25, 18.6], [-13.58, -1.95, 19.16], [-10.96, -1.09, 19.35], [-2.52, 0.16, 19.65], [-3.94, 2.16, 19.97], [-1.49, 1.65, 20.62], [-2.43, 3.57, 20.85], [-13.86, -0.36, 21.1], [-11.17, -0.85, 22.14], [-12.49, -4.65, 21.84], [-3.33, 2.32, 22.41], [-13.48, -2.59, 22.57], [-12.23, -1.55, 23.34], [-2.86, 0.22, 24.23], [-12.89, -4.62, 23.94], [-2.18, 2.21, 24.1], [-11.34, -2.33, 24.63], [-11.06, -4.27, 6.91], [-7.22, -2.79, 7.58], [-6.57, -0.95, 7.24], [-8.83, -1.39, 8.25], [-12.57, 0.46, 8.28], [-10.95, 1.76, 8.74], [-11.09, -2.95, 9.2], [-9.92, -1.66, 9.6], [-6.04, -0.43, 10.16], [-13.5, 0.38, 10.17], [-10.03, 1.65, 10.68], [-8.9, -2.19, 10.93], [-6.55, -2.63, 11.71], [-7.5, -0.69, 11.84], [-11.54, 1.23, 11.99], [-11.45, -5.03, 12.71], [-10.02, -3.05, 12.95], [-8.5, -1.77, 13.43], [-6.08, -0.92, 13.52], [-10.02, 0.39, 14.08], [-11.09, 1.69, 14.64], [-11.0, -3.26, 14.73], [-7.51, -1.97, 15.21], [-13.96, 0.0, 15.45], [-6.53, -0.46, 16.17], [-10.02, -4.33, 16.34], [-9.03, -2.4, 16.51], [-6.44, -2.86, 17.23], [-10.02, -0.89, 17.47], [-13.51, 0.39, 17.95], [-11.09, 1.24, 18.04], [-7.51, -3.25, 18.6], [-8.55, -1.95, 19.24], [-5.98, -1.0, 19.31], [-12.48, 0.19, 19.67], [-11.45, -3.67, 19.99], [-11.43, 1.61, 20.77], [-9.88, -2.2, 20.96], [-9.03, -0.15, 21.11], [-6.32, -0.63, 21.86], [-10.13, 1.24, 22.3], [-10.86, -3.6, 22.46], [-8.43, -2.32, 22.51], [-7.4, -1.05, 23.23], [-13.36, -0.49, 24.12], [-11.16, 1.29, 24.12], [-10.65, -4.31, 24.4], [-6.38, -1.82, 24.48], [-1.89, 2.35, 50.69], [-6.77, 3.6, 50.69], [-3.68, 4.99, 50.21], [-4.98, 0.95, 50.21], [-4.33, 2.97, 48.73], [-3.08, 0.08, 48.76], [-6.24, 3.85, 47.34], [-2.43, 2.09, 47.34], [-5.65, 0.64, 46.88], [-3.01, 5.3, 46.89], [-6.15, 3.84, 43.94], [-2.49, 2.08, 43.94], [-5.57, 0.64, 43.51], [-3.07, 5.28, 43.51], [-12.46, -4.28, 42.04], [-13.71, -1.38, 42.05], [-1.82, 2.39, 40.58], [-6.83, 3.54, 40.57], [-3.74, 4.98, 40.15], [-4.91, 0.95, 40.15], [-1.77, 2.39, 37.16], [-6.87, 3.53, 37.16], [-3.69, 4.99, 36.73], [-4.95, 0.93, 36.73], [-4.32, 2.96, 35.26], [-3.07, 0.07, 35.27], [-6.2, 3.83, 33.8], [-2.44, 2.09, 33.79], [-5.62, 0.63, 33.37], [-3.03, 5.29, 33.37], [-6.13, 3.75, 30.33], [-2.63, 2.14, 30.33], [-5.51, 0.49, 29.97], [-3.16, 5.46, 29.94], [-6.19, -1.52, 28.51], [-7.37, 1.36, 28.49], [-1.86, 2.57, 27.0], [-6.74, 3.16, 26.89], [-3.62, 5.23, 26.46], [-5.08, 0.34, 26.06], [-8.15, -0.55, 50.69], [-13.03, 0.7, 50.69], [-9.94, 2.09, 50.21], [-11.24, -1.94, 50.21], [-10.59, 0.08, 48.73], [-9.34, -2.82, 48.76], [-12.5, 0.96, 47.34], [-8.69, -0.81, 47.34], [-11.91, -2.25, 46.88], [-9.27, 2.4, 46.89], [-12.41, 0.94, 43.94], [-8.75, -0.81, 43.94], [-11.83, -2.26, 43.51], [-9.33, 2.38, 43.51], [-6.2, -1.39, 42.04], [-7.45, 1.52, 42.05], [-8.08, -0.51, 40.58], [-13.09, 0.64, 40.57], [-10.0, 2.08, 40.15], [-11.17, -1.95, 40.15], [-8.03, -0.5, 37.16], [-13.13, 0.63, 37.16], [-9.95, 2.09, 36.73], [-11.21, -1.96, 36.73], [-10.58, 0.06, 35.26], [-9.33, -2.83, 35.27], [-12.46, 0.94, 33.8], [-8.71, -0.81, 33.79], [-11.88, -2.26, 33.37], [-9.29, 2.4, 33.37], [-12.43, 1.11, 30.41], [-8.69, -0.83, 30.46], [-12.0, -2.1, 30.08], [-9.25, 2.32, 30.03], [-12.54, -4.04, 28.52], [-13.84, -1.23, 28.57], [-8.11, -0.61, 27.25], [-10.57, -4.77, 27.22], [-9.95, 2.16, 26.39], [-11.11, -1.51, 26.94]], "relaxed_positions_A": [[-8.55, 1.52, 6.91], [-4.72, 3.01, 7.58], [-4.06, 4.84, 7.24], [-3.82, -1.39, 8.25], [-7.56, 0.46, 8.28], [-5.94, 1.76, 8.74], [-8.58, 2.84, 9.2], [-4.91, -1.66, 9.6], [-1.03, -0.43, 10.16], [-8.49, 0.38, 10.17], [-5.02, 1.65, 10.68], [-6.4, 3.61, 10.93], [-4.05, 3.16, 11.71], [-2.49, -0.69, 11.84], [-6.53, 1.23, 11.99], [-8.95, 0.77, 12.71], [-7.51, 2.74, 12.95], [-5.99, 4.03, 13.43], [-3.57, 4.87, 13.52], [-5.01, 0.39, 14.08], [-6.08, 1.69, 14.64], [-8.5, 2.54, 14.73], [-5.01, 3.82, 15.21], [-8.95, 0.0, 15.45], [-1.52, -0.46, 16.17], [-7.51, 1.47, 16.34], [-6.53, 3.39, 16.51], [-3.94, 2.93, 17.23], [-5.01, -0.89, 17.47], [-8.5, 0.39, 17.95], [-6.08, 1.24, 18.04], [-5.01, 2.55, 18.6], [-6.06, 3.88, 19.14], [-3.46, 4.71, 19.3], [-7.58, 0.28, 19.79], [-8.79, 2.21, 19.81], [-6.48, 1.8, 20.72], [-5.05, -2.11, 20.82], [-3.92, -0.27, 21.1], [-3.78, 5.03, 21.9], [-5.0, 1.22, 21.94], [-8.5, 2.52, 22.32], [-6.14, 3.58, 22.79], [-4.75, 4.58, 23.31], [-8.36, 0.41, 23.75], [-5.77, 1.22, 23.81], [-7.4, 2.4, 24.02], [-3.72, 3.74, 24.46], [-3.54, 1.52, 6.91], [-12.23, -2.79, 7.58], [-11.57, -0.95, 7.24], [-13.84, -1.39, 8.25], [-2.55, 0.46, 8.28], [-0.93, 1.76, 8.74], [-3.57, 2.84, 9.2], [-2.4, 4.14, 9.6], [-11.04, -0.43, 10.16], [-3.48, 0.38, 10.17], [-12.53, -4.15, 10.68], [-13.91, -2.19, 10.93], [-11.56, -2.63, 11.71], [-12.51, -0.69, 11.84], [-1.52, 1.23, 11.99], [-3.94, 0.77, 12.71], [-2.5, 2.74, 12.95], [-13.51, -1.77, 13.43], [-11.09, -0.92, 13.52], [-12.52, -5.41, 14.08], [-1.07, 1.69, 14.64], [-3.49, 2.54, 14.73], [-12.52, -1.97, 15.21], [-3.94, 0.0, 15.45], [-11.54, -0.46, 16.17], [-2.5, 1.47, 16.34], [-1.52, 3.39, 16.51], [-11.45, -2.86, 17.23], [-2.5, 4.91, 17.47], [-3.49, 0.39, 17.95], [-1.07, 1.24, 18.04], [-12.52, -3.25, 18.6], [-13.6, -1.96, 19.13], [-10.98, -1.09, 19.3], [-2.52, 0.16, 19.68], [-3.92, 2.15, 19.94], [-1.48, 1.65, 20.61], [-2.45, 3.57, 20.85], [-13.89, -0.35, 21.06], [-11.22, -0.83, 22.06], [-12.5, -4.65, 21.87], [-3.36, 2.34, 22.39], [-13.51, -2.59, 22.54], [-12.27, -1.52, 23.28], [-2.91, 0.22, 24.17], [-12.93, -4.6, 23.93], [-2.21, 2.2, 24.11], [-11.38, -2.28, 24.58], [-11.06, -4.27, 6.91], [-7.22, -2.79, 7.58], [-6.57, -0.95, 7.24], [-8.83, -1.39, 8.25], [-12.57, 0.46, 8.28], [-10.95, 1.76, 8.74], [-11.09, -2.95, 9.2], [-9.92, -1.66, 9.6], [-6.04, -0.43, 10.16], [-13.5, 0.38, 10.17], [-10.03, 1.65, 10.68], [-8.9, -2.19, 10.93], [-6.55, -2.63, 11.71], [-7.5, -0.69, 11.84], [-11.54, 1.23, 11.99], [-11.45, -5.03, 12.71], [-10.02, -3.05, 12.95], [-8.5, -1.77, 13.43], [-6.08, -0.92, 13.52], [-10.02, 0.39, 14.08], [-11.09, 1.69, 14.64], [-11.0, -3.26, 14.73], [-7.51, -1.97, 15.21], [-13.96, 0.0, 15.45], [-6.53, -0.46, 16.17], [-10.02, -4.33, 16.34], [-9.03, -2.4, 16.51], [-6.44, -2.86, 17.23], [-10.02, -0.89, 17.47], [-13.51, 0.39, 17.95], [-11.09, 1.24, 18.04], [-7.51, -3.25, 18.6], [-8.56, -1.95, 19.21], [-5.99, -1.0, 19.28], [-12.48, 0.2, 19.7], [-11.44, -3.66, 19.96], [-11.42, 1.62, 20.74], [-9.89, -2.19, 20.96], [-9.06, -0.15, 21.08], [-6.36, -0.62, 21.82], [-10.14, 1.25, 22.31], [-10.88, -3.57, 22.42], [-8.46, -2.3, 22.49], [-7.43, -1.04, 23.22], [-13.41, -0.41, 23.96], [-11.17, 1.29, 24.09], [-10.66, -4.28, 24.4], [-6.4, -1.81, 24.44], [-1.93, 2.37, 50.69], [-6.8, 3.63, 50.69], [-3.71, 5.02, 50.21], [-5.02, 0.98, 50.21], [-4.37, 3.0, 48.73], [-3.11, 0.1, 48.76], [-6.27, 3.88, 47.34], [-2.46, 2.12, 47.34], [-5.69, 0.67, 46.89], [-3.05, 5.33, 46.89], [-6.19, 3.87, 43.94], [-2.52, 2.11, 43.94], [-5.6, 0.67, 43.51], [-3.11, 5.31, 43.51], [-12.5, -4.26, 42.04], [-13.75, -1.35, 42.05], [-1.86, 2.41, 40.58], [-6.86, 3.57, 40.57], [-3.78, 5.01, 40.15], [-4.94, 0.97, 40.15], [-1.81, 2.42, 37.16], [-6.91, 3.56, 37.16], [-3.72, 5.02, 36.73], [-4.98, 0.96, 36.73], [-4.36, 2.99, 35.26], [-3.1, 0.09, 35.27], [-6.24, 3.86, 33.8], [-2.48, 2.12, 33.8], [-5.66, 0.66, 33.37], [-3.06, 5.32, 33.37], [-6.17, 3.75, 30.34], [-2.64, 2.15, 30.35], [-5.49, 0.53, 29.88], [-3.22, 5.46, 29.89], [-6.22, -1.52, 28.5], [-7.41, 1.38, 28.47], [-1.91, 2.58, 26.94], [-6.8, 3.18, 26.8], [-3.72, 5.2, 26.49], [-5.09, 0.41, 26.14], [-8.19, -0.52, 50.69], [-13.06, 0.73, 50.69], [-9.97, 2.12, 50.21], [-11.28, -1.92, 50.21], [-10.63, 0.1, 48.73], [-9.37, -2.79, 48.76], [-12.53, 0.98, 47.34], [-8.72, -0.78, 47.34], [-11.95, -2.23, 46.89], [-9.31, 2.43, 46.89], [-12.45, 0.97, 43.94], [-8.79, -0.79, 43.94], [-11.86, -2.23, 43.51], [-9.37, 2.41, 43.51], [-6.23, -1.36, 42.04], [-7.49, 1.54, 42.05], [-8.12, -0.49, 40.58], [-13.12, 0.67, 40.57], [-10.04, 2.11, 40.15], [-11.2, -1.92, 40.15], [-8.07, -0.48, 37.16], [-13.17, 0.66, 37.16], [-9.99, 2.12, 36.73], [-11.25, -1.94, 36.73], [-10.62, 0.09, 35.26], [-9.36, -2.8, 35.27], [-12.5, 0.96, 33.8], [-8.74, -0.78, 33.8], [-11.92, -2.24, 33.37], [-9.32, 2.42, 33.37], [-12.47, 1.11, 30.41], [-8.72, -0.82, 30.44], [-12.02, -2.1, 30.04], [-9.29, 2.33, 30.0], [-12.58, -4.04, 28.49], [-13.88, -1.23, 28.56], [-8.14, -0.61, 27.21], [-10.62, -4.78, 27.15], [-9.98, 2.16, 26.43], [-11.16, -1.5, 26.91]], "largest_force_eV_per_A": 0.027}, "run_times": ["structure search with the learned potential PET-MAD and D3 (224 atoms): 490 s on 16 vCPUs (Intel Xeon).", "r²SCAN+rVV10 potentials and edges of a bulk crystal in our DFT code, 2 runs (10 to 12 atoms): 9 to 11 s each on 16 vCPUs (AMD EPYC, Intel Xeon).", "HSE06 band edges of a bulk crystal in our DFT code, 2 runs (10 to 12 atoms): 13 s each on 16 vCPUs (AMD EPYC).", "r²SCAN+rVV10 relaxation of a slab in our DFT code, 7 runs (80 to 224 atoms): 132 to 3,175 s each on 16 vCPUs (AMD EPYC, Intel Xeon).", "r²SCAN+rVV10 single point of a slab in our DFT code, 7 runs (80 to 224 atoms): 42 to 1,064 s each on 16 vCPUs (AMD EPYC, Intel Xeon)."]}